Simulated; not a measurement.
{"formula": "Ca3La4O9", "space_group": "R3", "property": "Raman spectrum", "method": {"name": "harmonic modes at Γ, from force constants, Born charges and Raman tensors by perturbation theory in r²SCAN, with Placzek's formula for a powder's areas at 532 nm and 300 K, off resonance", "program": "The DFT code, with our own scripts for the modes, their symmetries and their areas", "known_error": "In our tests on 40 insulators, half of 110 measured Raman lines were met within 1.4%, and nine in ten within 7%; none of those crystals had an imaginary mode at Γ."}, "notes": ["Strongest means of largest area. Widths aren't calculated, and a narrow line may stand taller.", "A mode whose frequency is imaginary or zero has no Raman strength.", "Only a few kinds of bond are examined in naming a mode's motion, so it may also stretch others.", "An imaginary frequency means that in r²SCAN the crystal would distort along that vibration.", "Polar modes are given at their transverse frequencies, with only the Raman area that is scattered within about 15 cm⁻¹ of those. Their longitudinal and oblique waves scatter at other frequencies, and are left out of the lines, the total and the shares.", "A negative frequency is an imaginary one.", "Stability away from Γ wasn't calculated.", "The remaining notes are on the crystal's structure and ground state.", "The gap in r²SCAN is typically 20 to 30% too narrow, by our tests."], "caution": "Some of these results are doubtful; see the notes after them.", "values": {"lines_allowed_by_symmetry": 30, "strongest_line_cm-1": null, "strongest_line_percent_of_area": null, "strongest_line_efficiency_1e-9_per_cm_per_sr": null, "total_efficiency_1e-9_per_cm_per_sr": null, "lines": [{"frequency_cm-1": -83, "symmetry": "E", "area_percent_of_strongest": null, "kinetic_energy_and_motion": "O 81%"}, {"frequency_cm-1": 41, "symmetry": "E", "area_percent_of_strongest": null, "kinetic_energy_and_motion": "O 66%, La 21%"}, {"frequency_cm-1": 67, "symmetry": "A", "area_percent_of_strongest": null, "kinetic_energy_and_motion": "La 57%, Ca 24%, O 19%"}, {"frequency_cm-1": 99, "symmetry": "E", "area_percent_of_strongest": null, "kinetic_energy_and_motion": "La 65%, O 23%"}, {"frequency_cm-1": 109, "symmetry": "A", "area_percent_of_strongest": null, "kinetic_energy_and_motion": "La 40%, Ca 34%, O 25%"}, {"frequency_cm-1": 111, "symmetry": "A", "area_percent_of_strongest": null, "kinetic_energy_and_motion": "Ca 64%, O 24%"}, {"frequency_cm-1": 118, "symmetry": "E", "area_percent_of_strongest": null, "kinetic_energy_and_motion": "La 75%, O 17%"}, {"frequency_cm-1": 137, "symmetry": "A", "area_percent_of_strongest": null, "kinetic_energy_and_motion": "La 50%, Ca 32%, O 19%"}, {"frequency_cm-1": 165, "symmetry": "A", "area_percent_of_strongest": null, "kinetic_energy_and_motion": "La 56%, O 29%"}, {"frequency_cm-1": 168, "symmetry": "E", "area_percent_of_strongest": null, "kinetic_energy_and_motion": "La 82%"}, {"frequency_cm-1": 198, "symmetry": "A", "area_percent_of_strongest": null, "kinetic_energy_and_motion": "La 54%, Ca 39%"}, {"frequency_cm-1": 208, "symmetry": "E", "area_percent_of_strongest": null, "kinetic_energy_and_motion": "O 50%, La 26%, Ca 24%"}, {"frequency_cm-1": 211, "symmetry": "A", "area_percent_of_strongest": null, "kinetic_energy_and_motion": "La 41%, Ca 37%, O 23%"}, {"frequency_cm-1": 219, "symmetry": "E", "area_percent_of_strongest": null, "kinetic_energy_and_motion": "Ca 54%, La 32%"}, {"frequency_cm-1": 251, "symmetry": "A", "area_percent_of_strongest": null, "kinetic_energy_and_motion": "O 81%, Ca 16%"}, {"frequency_cm-1": 257, "symmetry": "E", "area_percent_of_strongest": null, "kinetic_energy_and_motion": "O 51%, Ca 37%"}, {"frequency_cm-1": 270, "symmetry": "E", "area_percent_of_strongest": null, "kinetic_energy_and_motion": "Ca 77%, O 20%"}, {"frequency_cm-1": 281, "symmetry": "A", "area_percent_of_strongest": null, "kinetic_energy_and_motion": "O 81%; stretches La–O"}, {"frequency_cm-1": 311, "symmetry": "E", "area_percent_of_strongest": null, "kinetic_energy_and_motion": "O 85%; stretches La–O"}, {"frequency_cm-1": 334, "symmetry": "E", "area_percent_of_strongest": null, "kinetic_energy_and_motion": "O 87%; stretches Ca–O and La–O"}, {"frequency_cm-1": 356, "symmetry": "E", "area_percent_of_strongest": null, "kinetic_energy_and_motion": "O 91%; stretches Ca–O and La–O"}, {"frequency_cm-1": 366, "symmetry": "E", "area_percent_of_strongest": null, "kinetic_energy_and_motion": "O 94%; stretches La–O and Ca–O"}, {"frequency_cm-1": 366, "symmetry": "A", "area_percent_of_strongest": null, "kinetic_energy_and_motion": "O 96%"}, {"frequency_cm-1": 392, "symmetry": "E", "area_percent_of_strongest": null, "kinetic_energy_and_motion": "O 97%; stretches La–O"}, {"frequency_cm-1": 392, "symmetry": "A", "area_percent_of_strongest": null, "kinetic_energy_and_motion": "O 96%; stretches La–O and Ca–O"}, {"frequency_cm-1": 404, "symmetry": "E", "area_percent_of_strongest": null, "kinetic_energy_and_motion": "O 97%; stretches La–O"}, {"frequency_cm-1": 407, "symmetry": "A", "area_percent_of_strongest": null, "kinetic_energy_and_motion": "O 94%; stretches Ca–O"}, {"frequency_cm-1": 464, "symmetry": "A", "area_percent_of_strongest": null, "kinetic_energy_and_motion": "O 97%; stretches La–O"}, {"frequency_cm-1": 566, "symmetry": "A", "area_percent_of_strongest": null, "kinetic_energy_and_motion": "O 95%; stretches La–O"}, {"frequency_cm-1": 602, "symmetry": "A", "area_percent_of_strongest": null, "kinetic_energy_and_motion": "O 97%; stretches La–O"}], "optical_modes_by_where_symmetry_allows_them": {"Raman and infrared": "15A + 15E"}, "mean_electronic_permittivity": 3.82}, "structure": {"cell": {"a": 6.029, "c": 26.612}, "sites": [["Ca", "3a", 0, 0, 0], ["Ca", "3a", 0, 0, 0.1808], ["Ca", "3a", 0, 0, 0.5635], ["La", "3a", 0, 0, 0.3064], ["La", "3a", 0, 0, 0.4365], ["La", "3a", 0, 0, 0.7376], ["La", "3a", 0, 0, 0.8722], ["O", "9b", 0.0229, 0.6668, 0.036], ["O", "9b", 0.0269, 0.3381, 0.9225], ["O", "9b", 0.0233, 0.6948, 0.4857]], "relaxed_in": "r²SCAN", "starting_structure": "a guess, made by putting other elements into a known structure and scaling its cell"}, "ground_state": {"method": "r²SCAN", "program": "dft", "energy_above_hull_meV_per_atom": 186, "magnetic_order": "none"}, "notes_on_the_results": {"notes": ["Its lines under 50 cm⁻¹ aren't counted among the strongest, in the shares or in the efficiencies. They lie close to the laser's own line, and their areas go nearly as the inverse square of an unsure frequency. As calculated, and in percent of the strongest line above 50 cm⁻¹, the area is 185 at 41 cm⁻¹.", "By the unsettled areas, the line of largest area above 50 cm⁻¹, at 366 cm⁻¹ and of symmetry E, has an efficiency of 47.5 × 10⁻⁹ per cm and steradian, and 14% of the area of all the transverse lines above 50 cm⁻¹. Together, they have 342 × 10⁻⁹ per cm and steradian.", "The line at 404 cm⁻¹ is 90% as strong as the strongest, so a small error could make them change places.", "No strongest line or area counts as a value, since the structure is unstable as calculated.", "For the three strongest lines above 50 cm⁻¹ by the unsettled areas, the sites with at least 15% of the kinetic energy are: O1 (67%) and O2 (20%) in the E line at 366 cm⁻¹; O2 (85%) in the E line at 404 cm⁻¹; O2 (60%) and O1 (18%) in the E line at 356 cm⁻¹. An element's sites are numbered in the structure's order.", "The remaining notes are on the crystal's structure and ground state.", "The crystal's relaxation moved far from the starting structure."]}, "run_times": {"this_property": ["r²SCAN DFPT Γ-point phonons, permittivity and Born charges with their ground state (16 atoms, 32 k-points, further k-points of its own for the field's response): 35 s on 16 vCPUs (AMD EPYC).", "r²SCAN DFPT Raman tensors and χ⁽²⁾ with their ground state (16 atoms, 3×3×3 k-mesh, 4×4×4 k-mesh for the density and further k-points of its own for the field's response): 63 s on 16 vCPUs (AMD EPYC).", "Together these used 26 vCPU-minutes."]}}